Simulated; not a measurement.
{"property": "ideal shear strength", "host": "ZrO2", "host_structure": "polar orthorhombic", "load": "shear on (0 0 1) along [1 0 0]", "series": ["Ideal strengths of polar orthorhombic ZrO2", "The ideal strength of polar orthorhombic crystals in shear on (0 0 1) along [1 0 0]"], "definition": "The crystal's (0 0 1) planes, whose normal is z, are sheared evenly towards [1 0 0], which is x, with its atoms and the other five stresses relaxed. The ideal strength is the first peak of the true stress against the engineering strain, along a path that keeps the cell's periodicity and the symmetry that the load leaves. It is an upper bound for a crystal with no defects, and real ones usually fail far below it.", "method": "r²SCAN, PBEsol and RPBE each relaxed the crystal and followed its own path, in VASP 6.6.1 (a patched build), in a cell of 12 atoms with 128 k-points and Gaussian smearing of 0.07 eV. All values are from plane waves to 600 eV and the PAW datasets Zr_sv_GW and O_GW_new. Stresses were corrected for the basis's Pulay stress. An optimiser of ours relaxed whatever the load's symmetry leaves free, until what was left should change the stress by about 1% or 0.02 GPa, though a point, even the peak, can be some 6% high where the crystal is about to give way. The highest point was then nudged, within that symmetry, and relaxed again more tightly. A fall of under 2% or 0.03 GPa isn't counted as a peak. The peak is the highest calculated point, so its strain can be off by half a step, and its stress can be about 2% low. HSE06 is a single point at r²SCAN's peak, on 27 k-points. Its stress is the slope of its energy along that path, with r²SCAN's change to the finer mesh added, so it only estimates its own peak. The runs had no spin. r²SCAN's path was tested near its highest stress, and further back if it was unstable there. The test took the phonons by finite displacements (Phonopy), at Γ alone, and long waves in every direction from the elastic constants under that stress. It misses instabilities at other wavevectors, and any that has healed by that strain. Wavevectors are in the conventional cell's reciprocal vectors. Gaps are those on the k-mesh. There is no spin–orbit coupling, zero-point motion or temperature.", "known_errors": "On the cases calculated so far, the main method missed its check against published measurements, most of them taken from abstracts or at second hand: a crystal's lowest limit in shear differed from the stress at an indenter's first pop-in by 38% (1.9 GPa) at the median of 22 crystals, and was the higher in 12, and the order was right in 83% of the pairs whose measurements differ by over 30%. In a sample of cases, a finer k-mesh with less smearing moved most peaks by under 1%, but several metals' by up to 7%. Where a curve pauses, the mesh can also decide whether that pause counts as the first peak, and so change the value severalfold. Single points in a second code, our DFT code, on the same structures gave most peak stresses within 2%, and all over 1 GPa within 6%. Where PBEsol's peak was estimated in the same way as HSE06's, as a test, it missed that functional's own by 1% at the median, but by over 10% in a few cases.", "doubts": ["Some of these results are doubtful; see the notes after them."], "peak_stress_GPa": {"r2SCAN": 4.5, "PBEsol": 5.02, "RPBE": 1.21, "HSE06": 4.01}, "agreement": "The methods span 3.81 GPa, or 103% of their mean size.", "strain_at_the_peak_percent": {"r2SCAN": 6.5, "PBEsol": 7.0, "RPBE": 3.0}, "how_the_path_ends": {"r2SCAN, PBEsol and RPBE": "The stress passes through a smooth peak."}, "earlier_instability": "In r²SCAN no tested phonon or long wave is clearly unstable at a strain of 6.1%, where the stress is 98% of its highest.", "peak_stress_over_modulus_under_this_load_r2SCAN": 0.053, "unstrained_crystal": {"space_group": "Pca2_1 (29)", "conventional_cell_to_which_the_indices_refer": {"r2SCAN": {"a_ang": 5.286, "b_ang": 5.073, "c_ang": 5.098}, "PBEsol": {"a_ang": 5.258, "b_ang": 5.052, "c_ang": 5.072}, "RPBE": {"a_ang": 5.388, "b_ang": 5.129, "c_ang": 5.166}}, "modulus_under_this_load_from_the_elastic_constants_r2SCAN_GPa": 85, "the_same_from_a_parabola_through_the_path's_first_three_points_r2SCAN_GPa": 86, "structure_r2SCAN": {"cell_ang": [[5.286, 0.0, 0.0], [0.0, 5.073, 0.0], [0.0, 0.0, 5.098]], "atoms_ang": ["Zr 0.162 1.352 1.270", "Zr 5.124 3.721 3.819", "Zr 2.805 3.721 1.270", "Zr 2.481 1.352 3.819", "O 1.934 0.344 0.549", "O 3.352 4.728 3.098", "O 4.577 4.728 0.549", "O 0.709 0.344 3.098", "O 1.214 2.721 0.001", "O 4.072 2.352 2.551", "O 3.857 2.352 0.001", "O 1.429 2.721 2.551"]}}, "path_r2SCAN": {"columns": ["strain_percent", "stress_GPa", "energy_meV_per_atom", "volume_change_percent", "strain_along_z_percent", "the_Zr–O_bond_that_stretches_most_ang", "gap_eV"], "rows": ["0.0 | 0.0 | 0.0 | 0.0 | 0.0 | 2.267 | 4.39", "1.4 | 1.18 | 0.6 | 0.0 | 0.0 | 2.288 | 4.39", "3.5 | 2.84 | 3.6 | 0.2 | 0.1 | 2.327 | 4.38", "5.2 | 4.0 | 7.9 | 0.4 | 0.2 | 2.376 | 4.37", "6.1 | 4.41 | 10.5 | 0.6 | 0.2 | 2.408 | 4.36", "6.5 | 4.5 | 11.8 | 0.8 | 0.3 | 2.431 | 4.36", "7.0 | 4.39 | 13.2 | 1.0 | 0.3 | 2.467 | 4.37"]}, "tests_of_stability_r2SCAN": {"columns": ["strain_percent", "lowest_phonon", "stiffness_of_the_softest_long_wave_GPa"], "rows": ["6.1 | 2.89 THz at Γ | 32.1"]}, "path_PBEsol_strain_percent_and_stress_GPa": "0.0 0.0; 1.4 1.19; 3.5 2.88; 5.2 4.15; 6.1 4.68; 7.0 5.02; 7.9 4.92", "path_RPBE_strain_percent_and_stress_GPa": "0.0 0.0; 1.4 0.69; 2.4 1.09; 3.0 1.21; 3.5 1.18", "at_the_highest_stress_r2SCAN": {"space_group": "Pc (7)", "stresses_xx_yy_zz_yz_xz_xy_GPa_tension_positive": [0.0, -0.01, 0.01, 0.0, 4.5, 0.0], "bonds_in_the_cell_with_their_lengths_unstrained_and_here_ang": ["2 Zr–O: 2.27 to 2.43", "2 Zr–O: 2.26 to 2.32", "2 Zr–O: 2.16 to 2.21", "2 O–O: 2.56 to 2.60", "2 Zr–O: 2.13 to 2.15", "2 Zr–O: 2.04 to 2.05", "2 Zr–O: 2.14 to 2.15", "5 more sets", "2 Zr–O: 2.14 to 2.10", "2 Zr–O: 2.13 to 2.09", "2 Zr–O: 2.27 to 2.22"], "structure": {"cell_ang": [[5.305, 0.0, 0.0], [0.0, 5.079, 0.0], [0.333, 0.0, 5.112]], "atoms_ang": ["Zr 0.246 1.308 1.313", "Zr 5.397 3.702 3.837", "Zr 2.899 3.771 1.313", "Zr 2.745 1.377 3.837", "O 1.973 0.307 0.509", "O 3.620 4.772 3.071", "O 4.625 4.772 0.509", "O 0.968 0.308 3.071", "O 1.150 2.691 0.016", "O 4.266 2.379 2.574", "O 3.803 2.388 0.016", "O 1.613 2.700 2.574"]}}, "gaps_there_on_HSE06's_mesh_eV": {"HSE06": 5.51, "r2SCAN": 4.4}, "notes_on_the_results": {"doubts": ["The functionals peak at very different strains, so they may not fail in the same way."]}, "run_times": ["r²SCAN relaxation of the crystal, in VASP (12 atoms): 306 s on 32 vCPUs (AMD EPYC).", "r²SCAN relaxations along the path, in VASP (12 atoms): 1,243 s on 32 vCPUs (AMD EPYC).", "HSE06 single point at the peak, in VASP (12 atoms): 1,028 s on 32 vCPUs (AMD EPYC).", "r²SCAN single point at the peak, in VASP (12 atoms): 25 s on 32 vCPUs (Intel Xeon).", "r²SCAN phonons and stiffness of the unstrained crystal, in VASP (24 atoms): 2,565 s on 32 vCPUs (AMD EPYC).", "r²SCAN phonons and stiffness of the strained crystal, in VASP (12 atoms): 1,910 s on 32 vCPUs (AMD EPYC).", "PBEsol relaxation of the crystal, in VASP (12 atoms): 161 s on 32 vCPUs (AMD EPYC).", "PBEsol relaxations along the path, in VASP (12 atoms): 858 s on 32 vCPUs (Intel Xeon).", "RPBE relaxation of the crystal, in VASP (12 atoms): 221 s on 32 vCPUs (AMD EPYC).", "RPBE relaxations along the path, in VASP (12 atoms): 719 s on 32 vCPUs (AMD EPYC)."]}